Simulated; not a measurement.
{"formula": "Ga3Cm(BO3)4", "space_group": "R32", "property": "magnetic ordering temperature, exchange couplings and magnons", "method": {"name": "r²SCAN fit to collinear orders' energies, with a classical Monte Carlo", "program": "The DFT code and UppASD 6.0.2", "known_error": "Our tests had too few crystals with such spins to give its error."}, "notes": ["These values belong to the calculated collinear order, which may well not be the real one, and another order would have others.", "The couplings are from the energies of collinear orders, with the relaxed crystal held. 6 runs were made, in cells of up to 40 atoms. The k-meshes have 24 to 27 points.", "The remaining notes are on the crystal's structure and ground state.", "Nearly all the compounds of Cm from which the hull is built are copies of like elements' compounds, so a missing competing phase is likelier than usual.", "The gap in r²SCAN is typically 20 to 30% too narrow, by our tests.", "With spin–orbit coupling a gap in r²SCAN is usually too narrow, so it needn't be nearer the real one than the gap without.", "r²SCAN can choose the wrong magnetic order, or give one to a crystal that really has none."], "caution": "The crystal's structure or ground state is in some doubt; see the notes after the results.", "structure": {"cell": {"a": 9.5, "c": 7.491}, "sites": [["Ga", "9d", 0.4479, 0, 0], ["Cm", "3a", 0, 0, 0], ["B", "3b", 0, 0, 0.5], ["B", "9e", 0.555, 0, 0.5], ["O", "9e", 0.1456, 0, 0.5], ["O", "9e", 0.4094, 0, 0.5], ["O", "18f", 0.028, 0.8126, 0.187]], "relaxed_in": "r²SCAN", "starting_structure": "a guess, made by putting other elements into another crystal's structure, with its cell estimated from like compounds, by learned potentials and a fit to DFT's volumes"}, "values": {"curie_temperature_K": null}, "ground_state": {"method": "r²SCAN", "program": "dft", "energy_above_hull_meV_per_atom": 6, "magnetic_order": "ferromagnetic", "kind_of_order_is_decided_in_this_method": false}, "notes_on_the_results": {"notes": ["Because of the f moments of Cm, none of the figures below is given as a value.", "They are fitted to E = −Σ J e·e over pairs of unit vectors, so a positive J favours parallel spins. There are 3 couplings, out to 7.5 Å, which take in those of longer bonds. They have as many terms as there are energies, so nothing tests the fit. The spins are Cm 7.0 μB, by the orders' net moments. Spin–orbit coupling is left out, and the functional describes the f moments of Cm badly, so what follows may be far from the truth.", "No coupling reaches 0.01 meV, so its spins are as good as free, and there are no values.", "The remaining notes are on the crystal's structure and ground state.", "The magnetic order is undecided, since the lowest states are too close to rank with confidence.", "The gap depends on the order: in r²SCAN and on the same k-points, another state, with opposed spins and no net moment, has a gap that is 0.09 eV wider."]}, "run_times": {"this_property": ["r²SCAN single point, 4 runs (40 atoms, 24 k-points, spin-polarised): 27 to 35 s each on 16 vCPUs (Intel Xeon), summing to 2.1 min.", "r²SCAN single point, 2 runs (40 atoms, 3×3×3 k-mesh, spin-polarised): 46 to 84 s each on 4 vCPUs (Intel Xeon).", "Together these used 42 vCPU-minutes."]}}